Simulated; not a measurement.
{"property": "local vibrational modes of a defect", "host": "bixbyite In₂O₃", "formula": "In2O3", "defect": "N on a site of O paired with an interstitial H", "symbol": "N_O–H_i", "charge": "0", "space_group_of_the_host": "Ia-3", "series": ["Local modes of an interstitial H paired with another defect, in bixbyite In₂O₃", "Local modes of N_O–H_i in bixbyite In₂O₃, by charge", "Local modes of N_O–H_i(0) across hosts"], "method": "Every value is calculated by DFT, and not measured, in the plane-wave PAW program VASP 6.6.1, and is in the meta-GGA r²SCAN unless it's under another method's name. The cell has 80 sites, on the lattice of r²SCAN in our DFT code, with one mean-value k-point, a cutoff of 500 eV and the PAW files H_GW, In_d, N_GW_new and O_GW_new. Each run began with a rough one in PBEsol. The form and spin that it starts from were the lowest at this charge in HSE06, in a search of many sites, shapes and spins in our DFT code, on an earlier build, in which this charge is stable for some Fermi levels. That leaves out states whose carrier spreads into the host's bands. Such a search misses a lower form in about 4% of cases. r²SCAN relaxed that start, and moved each light atom (H#2 and N#1) by ±0.02 Å along three axes. The other force constants began as the perfect supercell's in r²SCAN, with guessed springs for new bonds. Those that a local mode needs were then calculated, by further moves along it, until at least 95% of it lay along calculated moves. That analysis is by our own code. To compare methods, the screened hybrid HSE06 and the GGAs PBEsol and RPBE were each set to relax the defect in that cell, and to move it there along the highest of those modes, up to three (only the highest of a degenerate set), allowing for a small change in their shape. All keep that one lattice. Each method's own would change its values. A stretch's anharmonic levels solve Schrödinger's equation on r²SCAN's curve along that mode alone. That leaves out its coupling to bends, rotation and the neighbours' own motion, which matters most for H between two atoms or in a strong hydrogen bond. There is no dispersion term, spin–orbit coupling, temperature or zero-point expansion of the lattice.", "lab_check": "For modes of H, r²SCAN passed a check against 43 measured lines, mostly stretches, in Si, Ge, III–V and II–VI compounds and oxides. Taking the anharmonic fundamental where one is given, it was 3.3% off on average and 12% at worst, and its changes between defects in one host were 15% off, with the right sign in all 61 that were over 3%. Ten of those stretches have only a harmonic value, which was 5% too high on average. With the same anharmonic shifts, HSE06 was about 4% off (mostly too high), PBEsol 6% (mostly too low) and RPBE 3%. For modes of heavier atoms, r²SCAN passed a check against 45 measured lines in semiconductors, with none in an oxide. It found no mode for one. Its harmonic values of the rest were 2.0% off on average and 9% at worst, and its changes between defects in one host were 8% off, with the right sign in 269 of the 270 that were over 3%. HSE06 was about 2% off, and PBEsol and RPBE 3 to 4% too low. Over both H and heavier atoms, 45 isotope shifts were 4.6% off. Most of the measured lines were read in abstracts, reviews and tables, and no mode in a gap of the host's bands was among them.", "known_error": "In 95 defects in oxides, nitrides and other crystals with wide gaps, a cell of about twice this size changed local modes by 0.5% on average and 2.6% at most, but for one that relaxed otherwise. A 2×2×2 k-mesh changed those of about 120 defects by 0.2% on average and 3% at most. Harder PAW files at 950 eV changed 115 defects' modes by 0.5% on average and 7% at most. Moving every atom changed three defects' by at most 0.2%. A mode near a band's edge can count as local in one cell and not in another, and one can be missed if it's weakly localised, above all in a gap, or if it lies mostly on a displaced neighbour. Under 1,000 cm⁻¹ HSE06's values, which come from its forces, are now and then rough. ", "definitions": "A local mode here lies outside the perfect crystal's phonon bands (over 1% above their top, or in a gap and 2.5% clear of them), and has at least 30% of its kinetic energy on the light atoms and their neighbours. The defect's other atoms may have modes of their own, which are given apart, and only where they were calculated and lie over 2% above the bands. The point group is that of the atoms within about 3 Å of the defect, to 0.05 Å. Modes that it makes degenerate are given as one, at their mean, since the cell's shape and its k-points can split them, and can lower the point group too. Wavenumbers are harmonic unless they're called anharmonic, and are for each element's commonest isotope. Whether a mode shows in infrared absorption or Raman scattering isn't calculated. A light atom's force constants and own wavenumbers are with every other atom held, along its three principal axes, and aren't lines of a spectrum. Its quartiles are those of the wavenumbers among which its kinetic energy along that axis is shared once all atoms move. Inside the host's bands these are rough, since they rest mostly on the perfect crystal's force constants, and are no sharp lines. A small v is a vacancy.", "notes": ["The perfect host's force constants were calculated with the PAW file In_d_GW in place of In_d."], "structure_in_r²SCAN": {"shape": "One N lies on a 4-fold site of O, with 1 H at 1.03 Å, 4 In at 2.17 to 2.46 Å and 1 O at 2.80 Å. One H lies between the sites, with 1 N at 1.03 Å, 1 O at 2.01 Å and 2 In at 2.28 to 2.39 Å. Those two atoms are 1.03 Å apart.", "point_group": "C1", "atoms_Å": {"N#1": "0.000 0.000 0.000", "H#2": "0.506 0.610 -0.651", "In#3": "-1.732 0.869 -0.968", "In#4": "1.247 -1.705 -0.617", "In#5": "1.245 0.850 1.611", "In#6": "-1.326 -1.338 1.585", "O#7": "-0.120 1.853 -2.096", "O#8": "2.712 -0.477 0.620"}, "largest_force_left_eV/Å": 0.006}, "electrons_in_r²SCAN": {"net_spin_μB": 0, "least_gap_within_one_spin_at_the_k_point_eV": 2.32, "energies_of_other_net_spins_above_it_unrelaxed_eV": {"2 μB": 2.43}}, "top_of_the_host's_phonon_bands_in_r²SCAN": "628 cm⁻¹, from the force constants of a perfect cell of 160 sites. Those lack the long-range field of the longest longitudinal optical waves, which may lie higher, or in a gap. Without that field a gap among the optical bands can also close, and a mode in it then isn't listed.", "local_modes": [{"r²SCAN_wavenumber_cm⁻¹": 3330, "degeneracy": 1, "lies": "430% above the host's phonon bands", "motion": "It mainly stretches N#1–H#2.", "shares_of_its_kinetic_energy": {"H#2": 0.94, "N#1": 0.06}, "moves_for_a_longest_of_1": {"N#1": "-0.03 -0.04 0.04", "H#2": "0.51 0.59 -0.63"}, "changes_of_bonds_with_those_moves": {"N#1–H#2": 1.07}, "direction_of_H#2's_move": "5° from a ⟨111⟩ direction", "isotopes_in_r²SCAN": [{"change": "D in place of H at H#2", "wavenumber_cm⁻¹": 2430, "shift_cm⁻¹": -899.8, "ratio_of_H's_to_D's": 1.37}, {"change": "¹⁵N in place of ¹⁴N at N#1", "wavenumber_cm⁻¹": 3323, "shift_cm⁻¹": -7.0}], "anharmonic_in_r²SCAN": {"fundamental_cm⁻¹": 3172, "change_from_the_harmonic_%": -4.7, "first_overtone_cm⁻¹": 6181, "fundamental_with_D_cm⁻¹": 2346, "ratio_of_H's_to_D's": 1.352, "change_in_N#1–H#2_in_Å_and_energy_in_eV": ["-0.264 2.579", "-0.132 0.454", "0.000 0.000", "0.132 0.253", "0.264 0.777", "0.396 1.364"]}, "by_method_cm⁻¹": {"r²SCAN": 3330, "HSE06": 3376, "PBEsol": 3169, "RPBE": 3260}, "methods'_range_as_%_of_their_mean": 6.3}, {"r²SCAN_wavenumber_cm⁻¹": 1012, "degeneracy": 1, "lies": "61% above the host's phonon bands", "motion": "H#2 moves across its bond to N#1: a bend, or wag.", "shares_of_its_kinetic_energy": {"H#2": 0.98}, "moves_for_a_longest_of_1": {"H#2": "-0.86 0.32 -0.40"}, "direction_of_H#2's_move": "25° from a ⟨111⟩ direction", "isotopes_in_r²SCAN": [{"change": "D in place of H at H#2", "wavenumber_cm⁻¹": 724, "shift_cm⁻¹": -288.2, "ratio_of_H's_to_D's": 1.398}], "by_method_cm⁻¹": {"r²SCAN": 1012, "HSE06": 1019, "PBEsol": 981, "RPBE": 995}, "methods'_range_as_%_of_their_mean": 3.8}, {"r²SCAN_wavenumber_cm⁻¹": 792, "degeneracy": 1, "lies": "26% above the host's phonon bands", "motion": "H#2 moves across its bond to N#1: a bend, or wag.", "shares_of_its_kinetic_energy": {"H#2": 0.96}, "moves_for_a_longest_of_1": {"H#2": "0.03 -0.75 -0.66"}, "direction_of_H#2's_move": "4° from a ⟨110⟩ direction", "isotopes_in_r²SCAN": [{"change": "D in place of H at H#2", "no_value": "It then mixes with other modes, or no longer counts as local."}], "by_method_cm⁻¹": {"r²SCAN": 792, "HSE06": 804, "PBEsol": 778, "RPBE": 779}, "methods'_range_as_%_of_their_mean": 3.3}, {"r²SCAN_wavenumber_cm⁻¹": 635, "degeneracy": 1, "lies": "1% above the host's phonon bands, but so near them that the longest longitudinal optical waves, which the cell lacks, may reach it", "motion": "It mainly stretches In#3–N#1.", "shares_of_its_kinetic_energy": {"N#1": 0.35, "O#8": 0.18, "O#7": 0.03}, "moves_for_a_longest_of_1": {"N#1": "0.84 -0.34 0.42", "H#2": "0.22 -0.25 0.02", "In#3": "-0.05 0.02 -0.02", "O#7": "0.19 0.12 -0.16", "O#8": "-0.42 0.45 -0.25"}, "changes_of_bonds_with_those_moves": {"N#1–In#3": 1.05, "N#1–In#4": -0.64, "N#1–In#5": -0.66}, "direction_of_N#1's_move": "23° from a ⟨111⟩ direction", "isotopes_in_r²SCAN": [{"change": "¹⁵N in place of ¹⁴N at N#1", "no_value": "It then mixes with other modes, or no longer counts as local."}, {"change": "¹⁸O in place of ¹⁶O at O#8", "no_value": "It then mixes with other modes, or no longer counts as local."}]}], "light_atoms_in_r²SCAN": [{"atom": "H#2", "neighbours_Å": {"N#1": 1.026}, "nearest_N_O_or_F_that_it_faces": "O#7, at 2.01 Å from it and 2.80 Å from N#1, with an angle of 132° at the H", "principal_axes": [{"axis": "-0.51 -0.59 0.63", "force_constant_eV/Å²": 38.5, "own_wavenumber_cm⁻¹": 3223, "quartiles_cm⁻¹": [3330, 3330, 3330]}, {"axis": "-0.86 0.32 -0.40", "force_constant_eV/Å²": 3.74, "own_wavenumber_cm⁻¹": 1005, "quartiles_cm⁻¹": [1010, 1010, 1010]}, {"axis": "-0.04 0.74 0.67", "force_constant_eV/Å²": 2.26, "own_wavenumber_cm⁻¹": 780, "quartiles_cm⁻¹": [790, 790, 790]}], "harmonic_zero_point_energy_saved_by_D_meV": 89}, {"atom": "N#1", "neighbours_Å": {"H#2": 1.026, "In#3": 2.166, "In#4": 2.201, "In#5": 2.207, "In#6": 2.462}, "principal_axes": [{"axis": "-0.47 -0.61 0.64", "force_constant_eV/Å²": 43.0, "own_wavenumber_cm⁻¹": 914, "quartiles_cm⁻¹": [290, 320, 460]}, {"axis": "-0.88 0.35 -0.32", "force_constant_eV/Å²": 16.7, "own_wavenumber_cm⁻¹": 570, "quartiles_cm⁻¹": [530, 610, 640]}, {"axis": "0.03 0.72 0.70", "force_constant_eV/Å²": 9.94, "own_wavenumber_cm⁻¹": 439, "quartiles_cm⁻¹": [400, 430, 470]}]}], "bonds_by_method_Å": {"H#2···O#7": {"r²SCAN": 2.006, "HSE06": 2.001, "PBEsol": 1.97, "RPBE": 1.981}, "N#1–H#2": {"r²SCAN": 1.026, "HSE06": 1.024, "PBEsol": 1.042, "RPBE": 1.032}}, "host_crystal": {"primitive_cell_Å": ["5.0785 5.0785 5.0785", "5.0785 -5.0785 -5.0785", "-5.0785 5.0785 -5.0785"], "supercell_matrices": {"80 sites": [[1, 0, 1], [0, 1, 1], [-1, -1, 0]]}}, "run_times": ["r²SCAN relaxation, force constants and local modes, in VASP, in the small cell (81 atoms): 3,773 s on 16 vCPUs (Intel Xeon).", "HSE06 relaxation and displacements, in VASP, in the small cell (81 atoms): 3,424 s on 32 vCPUs (AMD EPYC).", "PBEsol relaxation and displacements, in VASP, in the small cell (81 atoms): 508 s on 16 vCPUs (Intel Xeon).", "RPBE relaxation and displacements, in VASP, in the small cell (81 atoms): 492 s on 16 vCPUs (AMD EPYC).", "r²SCAN single point at another spin, in VASP, in the small cell (81 atoms): 269 s on 16 vCPUs (AMD EPYC)."]}